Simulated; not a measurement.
{"series": "Wet etching by NH₂O⁻, with 3 further water molecules: Si–N(SiH₃)₂, with NH₂ or OH on the centre", "what_changes": "the number of OH groups on the centre", "about": "These values are gathered from the members' own records, and the series may have further members that aren't given here. A pair of members is compared in the methods that have both. The methods disagree on it if two put it in opposite orders, each by more than any stated margin, and it's otherwise too close to tell if one is within that margin. Signs are counted likewise. A percentage is null where the mean size is within the margin. Agreement between methods doesn't show that they're right.", "quantities": [{"quantity": "the free-energy barrier at 25 °C, in kJ/mol, as the largest rise from the separate reactants, their complex or an intermediate", "methods_and_checks": ["Each cluster is a free molecule, whose name gives the bond that breaks after a dash, or as atoms 1 and 2 of its SMILES, and one step's rate isn't a film's etch rate. The functionals' values are def2-TZVPD single points by PySCF 2.15.1, in SMD water unless another continuum is named, on B3LYP-D4's structures, which a learned potential proposed, and with B3LYP-D4's vibrations. Any CCSD(T) is Psi4 1.11's DLPNO, with MP2's correction to the basis limit and ωB97M-V's solvation. The separate reactants are the cluster alone, and the etchant with its waters, each at 1 mol/L but for water, which is pure. Every method's barrier is along the path whose top is the lowest found by ωB97M-V, though it may start from a minimum beside that path, and every method's highest free energy is on that same path, which needn't be the lowest by the other methods. These calculations missed their check against measurements. ωB97M-V's barriers are 13 kJ/mol (17%) off on average for molecules in water, and order 49 of 53 clearly different pairs rightly, but its differences are about as far off as the measured ones are large. Against films' etch rates it's 27 kJ/mol (30%) off for Si, Ge and their compounds, and 44 (54%) too low for metals' oxides. It orders only 24 of 35 clear pairs of films rightly, and wrongly makes nitride faster than silica in dilute HF, and Ge slower than Si in H₂O₂."], "members": [{"member": "Si(NH₂)₃–N(SiH₃)₂", "note": "Associative.", "ωB97M-V": 64.8, "PBE0-D3(BJ)": 67.3, "r²SCAN-D4": 60.9, "LC-ωPBE-D3(BJ)": 75.8, "ωB97M-V in C-PCM": 66.0}, {"member": "Si(OH)₃–N(SiH₃)₂", "note": "Associative.", "ωB97M-V": 70.7, "PBE0-D3(BJ)": 78.9, "r²SCAN-D4": 71.0, "LC-ωPBE-D3(BJ)": 80.1, "ωB97M-V in C-PCM": 74.7}], "agreement": {"margin": 4.0, "all methods": {"on_each_member's_sign": {"agree": 2, "disagree": 0}, "on_each_pair's_order": {"agree": 1, "disagree": 0}}, "PBE0-D3(BJ) against ωB97M-V": {"on_each_member's_sign": {"agree": 2, "disagree": 0}, "on_each_pair's_order": {"agree": 1, "disagree": 0}, "mean_difference": 5.35, "mean_absolute_difference_as_percent_of_the_mean_size": 7.9, "mean_absolute_difference_in_changes_between_members_as_percent_of_their_mean_size": 96.6}, "r²SCAN-D4 against ωB97M-V": {"on_each_member's_sign": {"agree": 2, "disagree": 0}, "on_each_pair's_order": {"agree": 1, "disagree": 0}, "mean_difference": -1.8, "mean_absolute_difference_as_percent_of_the_mean_size": 3.1, "mean_absolute_difference_in_changes_between_members_as_percent_of_their_mean_size": 71.2}, "LC-ωPBE-D3(BJ) against ωB97M-V": {"on_each_member's_sign": {"agree": 2, "disagree": 0}, "on_each_pair's_order": {"agree": 1, "disagree": 0}, "mean_difference": 10.2, "mean_absolute_difference_as_percent_of_the_mean_size": 15.1, "mean_absolute_difference_in_changes_between_members_as_percent_of_their_mean_size": 27.1}, "ωB97M-V in C-PCM against ωB97M-V": {"on_each_member's_sign": {"agree": 2, "disagree": 0}, "on_each_pair's_order": {"agree": 1, "disagree": 0}, "mean_difference": 2.6, "mean_absolute_difference_as_percent_of_the_mean_size": 3.8, "mean_absolute_difference_in_changes_between_members_as_percent_of_their_mean_size": 47.5}}}, {"quantity": "the path's highest free energy above the separate reactants at 25 °C, in kJ/mol", "methods_and_checks": ["Each cluster is a free molecule, whose name gives the bond that breaks after a dash, or as atoms 1 and 2 of its SMILES, and one step's rate isn't a film's etch rate. The functionals' values are def2-TZVPD single points by PySCF 2.15.1, in SMD water unless another continuum is named, on B3LYP-D4's structures, which a learned potential proposed, and with B3LYP-D4's vibrations. Any CCSD(T) is Psi4 1.11's DLPNO, with MP2's correction to the basis limit and ωB97M-V's solvation. The separate reactants are the cluster alone, and the etchant with its waters, each at 1 mol/L but for water, which is pure. Every method's barrier is along the path whose top is the lowest found by ωB97M-V, though it may start from a minimum beside that path, and every method's highest free energy is on that same path, which needn't be the lowest by the other methods. These calculations missed their check against measurements. ωB97M-V's barriers are 13 kJ/mol (17%) off on average for molecules in water, and order 49 of 53 clearly different pairs rightly, but its differences are about as far off as the measured ones are large. Against films' etch rates it's 27 kJ/mol (30%) off for Si, Ge and their compounds, and 44 (54%) too low for metals' oxides. It orders only 24 of 35 clear pairs of films rightly, and wrongly makes nitride faster than silica in dilute HF, and Ge slower than Si in H₂O₂."], "members": [{"member": "Si(NH₂)₃–N(SiH₃)₂", "ωB97M-V": 64.8, "PBE0-D3(BJ)": 67.3, "r²SCAN-D4": 60.9, "LC-ωPBE-D3(BJ)": 75.8, "ωB97M-V in C-PCM": 66.0}, {"member": "Si(OH)₃–N(SiH₃)₂", "ωB97M-V": 49.3, "PBE0-D3(BJ)": 52.9, "r²SCAN-D4": 44.1, "LC-ωPBE-D3(BJ)": 60.2, "ωB97M-V in C-PCM": 45.6}], "agreement": {"margin": 4.0, "all methods": {"on_each_member's_sign": {"agree": 2, "disagree": 0}, "on_each_pair's_order": {"agree": 1, "disagree": 0}}, "PBE0-D3(BJ) against ωB97M-V": {"on_each_member's_sign": {"agree": 2, "disagree": 0}, "on_each_pair's_order": {"agree": 1, "disagree": 0}, "mean_difference": 3.05, "mean_absolute_difference_as_percent_of_the_mean_size": 5.3, "mean_absolute_difference_in_changes_between_members_as_percent_of_their_mean_size": 7.1}, "r²SCAN-D4 against ωB97M-V": {"on_each_member's_sign": {"agree": 2, "disagree": 0}, "on_each_pair's_order": {"agree": 1, "disagree": 0}, "mean_difference": -4.55, "mean_absolute_difference_as_percent_of_the_mean_size": 8.0, "mean_absolute_difference_in_changes_between_members_as_percent_of_their_mean_size": 8.4}, "LC-ωPBE-D3(BJ) against ωB97M-V": {"on_each_member's_sign": {"agree": 2, "disagree": 0}, "on_each_pair's_order": {"agree": 1, "disagree": 0}, "mean_difference": 11.0, "mean_absolute_difference_as_percent_of_the_mean_size": 19.2, "mean_absolute_difference_in_changes_between_members_as_percent_of_their_mean_size": 0.6}, "ωB97M-V in C-PCM against ωB97M-V": {"on_each_member's_sign": {"agree": 2, "disagree": 0}, "on_each_pair's_order": {"agree": 1, "disagree": 0}, "mean_difference": -1.25, "mean_absolute_difference_as_percent_of_the_mean_size": 4.3, "mean_absolute_difference_in_changes_between_members_as_percent_of_their_mean_size": 31.6}}}]}